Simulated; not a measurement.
{"property": "nucleation of a metal on a surface: a small cluster, flat against heaped", "metal": "Zn", "atoms": 5, "substrate": "bare cubic TaN(100), distorted", "series": ["Zn clusters on bare cubic TaN(100), distorted, by the number of atoms", "Clusters of 5 atoms on bare cubic TaN(100), distorted, by the metal", "Clusters of 5 Zn atoms, by the substrate"], "slab": "The slab was cut from the bulk crystal, with 3 atomic layers. The lowest is held at the bulk's places. Its cell has 96 atoms. Real cubic TaN has vacancies. This perfect, thin slab distorts, which in r²SCAN+rVV10 lifts one top N in four and lowers the energy by about 0.17 eV for each top Ta. That pattern is this cell's, not a measured one, and another functional or an adsorbate can change it. ", "method": "Plane-wave PAW DFT, with a dipole correction, a 3×3 k-mesh and 0.15 eV of Gaussian smearing, from which the energies are extrapolated to none. PBEsol (cutoff 510 eV) chose the structures. r²SCAN+rVV10 (510 eV) and RPBE (510 eV) relaxed those again wherever they give a value, with no wider search. All are on r²SCAN+rVV10's lattice. In the DFT code each final energy had a search for lower electronic states with collinear spins, which doesn't try every magnetic order. There is no spin–orbit, zero-point or thermal term, and no vibrations were calculated. The free atom is in each method's lowest state, which needn't be the real atom's.", "search": "The learned potentials PET-MAD-S v1.6.0 and PET-OMat-S v1.0.0 (with D3) and a third one relaxed 470 random, grown and altered starts, and any that split or came within 4.3 Å of its periodic image was dropped. PBEsol at 450 eV on a 2×2 k-mesh shifted off Γ began to relax 23 of their low structures, and went on with 8, of which 2 had the full settings. A potential also chose some of the relaxations' steps, but every structure here ends on DFT's own forces (at most 0.06 eV/Å, or 0.08 in the other relaxed methods).", "definitions": "A cluster is heaped if an atom sits on top of others, or stands over 1.2 Å above one and clearly further from the slab, so an upright one counts. Any other is called flat, and can be tilted, puckered or even three-dimensional. Either may be a saddle. One under which a bond of the slab has parted counts apart, as reacted. Reactions, alloying and defects weren't searched for. But for their difference, the energies are of the lower of flat and heaped, and a positive binding is a gain.", "known_errors": "This method missed our own marks against measurements. In r²SCAN+rVV10, dimers' binding on metals had a median error of 47% (0.09 eV; always guessing the measured median gives 34%), too strong in 6 of 14, with the right sign in 10 of 11 changes over 0.1 eV. Lone atoms' binding, nearly all on metals, had a median error of 26% (0.53 eV; always guessing the measured median gives 15%), too strong in 21 of 26, with the right sign in 48 of 62 changes over 0.1 eV. Whether the flat cluster of six is the lower gave the observed wetting in 50 of 59 pairs, and wrongly said 'wets' in 9 and 'does not wet' in 0, while guessing that metals alone are wetted gets 50. No nitride, silica or passivated face was among these. A search of twice the effort from another seed, on 25 random pairs of this sort, ended over 0.1 eV lower for 8 of 129 structures and as much higher for 1 (by at most 1.2 eV, or 11% of that one's binding against free atoms). It found 6 forms that the first hadn't, and missed 3. With a denser mesh (and a metal one layer thicker) or a wider sheet, the binding per atom of 12 clusters of four against free atoms moved by at most 0.09 eV (2%). Heaped less flat moved by at most 0.11 eV (10% of its mean size), but for one case whose new search missed the lowest heap, by 2.0 eV.", "doubts": ["Some of these results are doubtful; see the notes after them."], "energies_eV": {"heaped less flat, for the whole cluster (positive if flat is lower)": {"PBEsol": 0.48, "r²SCAN+rVV10": 0.55, "RPBE": 0.24}, "binding per atom, against lone adatoms": {"PBEsol": 0.45, "r²SCAN+rVV10": 0.42, "RPBE": 0.27}, "binding of the last atom, against a lone adatom": {"PBEsol": 0.77, "r²SCAN+rVV10": 0.9, "RPBE": 0.4}, "energy per atom over the bulk metal": {"PBEsol": 0.44, "r²SCAN+rVV10": 0.46, "RPBE": 0.32}, "binding per atom, against free atoms": {"PBEsol": 1.14, "r²SCAN+rVV10": 1.23, "RPBE": 0.42}, "binding against two clusters, of 3 and 2 atoms": {"PBEsol": 0.82, "r²SCAN+rVV10": 0.93, "RPBE": 0.56}}, "agreement_on_the_sign": {"heaped less flat, for the whole cluster (positive if flat is lower)": "all 3 methods agree", "binding per atom, against lone adatoms": "all 3 methods agree"}, "structures_in_PBEsol": {"surface_cell_ang": [[12.41, 0.0], [0.0, 12.41]], "flat": {"shape": "planar", "raised_atoms": 0, "distances_between_neighbours_ang": [2.49, 2.54, 2.55, 2.56, 2.59, 2.59, 2.59], "each_atom's_nearest_in_the_slab_ang": ["N 2.18", "Ta 2.74", "Ta 2.76, N 2.88", "Ta 2.77, N 2.86", "N 2.21"], "heights_over_the_clean_slab's_highest_atom_but_H_ang": [1.8, 2.42, 2.26, 2.24, 1.89], "largest_move_of_a_slab_atom_but_H_ang": 0.36, "bader_charge_e": -0.33, "atoms'_Hirshfeld_moments_muB": [0.0, 0.0, 0.0, 0.0, 0.0], "moment_of_the_cell_muB": 0.0, "work_function_eV": 3.93, "binding_within_the_cluster_lifted_off_and_frozen_eV": 0.97, "binding_of_that_frozen_cluster_to_the_slab_eV": 4.74, "distance_to_its_periodic_image_ang": 8.3, "atoms_from_its_middle_ang": ["Zn 1.14 2.37 -0.32", "Zn -0.63 0.65 0.30", "Zn 1.82 -0.08 0.14", "Zn 0.07 -1.84 0.12", "Zn -2.39 -1.11 -0.23"], "nearest_slab_atoms_ang": ["N 1.00 2.13 -2.49", "N -2.07 -0.97 -2.42", "Ta -0.66 0.69 -2.44", "Ta 2.63 0.52 -2.43", "Ta -0.62 -2.64 -2.44", "N 0.95 -0.96 -2.46", "Ta -3.65 -2.49 -2.47", "Ta 2.58 3.77 -2.46", "Ta -0.66 3.65 -2.49", "Ta -3.65 0.56 -2.50", "N -2.23 2.18 -2.21"]}, "heaped": {"shape": "three-dimensional", "raised_atoms": 1, "distances_between_neighbours_ang": [2.48, 2.5, 2.51, 2.52, 2.64, 2.68, 2.71, 2.74], "each_atom's_nearest_in_the_slab_ang": ["Ta 2.75, N 2.88, N 2.97, Ta 3.14", "Ta 2.74, N 2.91, N 2.92, Ta 3.04", "Ta 2.76, N 2.85, N 2.89", "Ta 2.75, N 2.83, N 2.87, Ta 3.09", "Ta 4.08"], "heights_over_the_clean_slab's_highest_atom_but_H_ang": [2.13, 2.16, 2.14, 2.17, 3.77], "largest_move_of_a_slab_atom_but_H_ang": 0.2, "bader_charge_e": -0.31, "atoms'_Hirshfeld_moments_muB": [0.0, 0.0, 0.0, 0.0, 0.0], "moment_of_the_cell_muB": 0.0, "work_function_eV": 3.93, "binding_within_the_cluster_lifted_off_and_frozen_eV": 1.28, "binding_of_that_frozen_cluster_to_the_slab_eV": 3.96, "distance_to_its_periodic_image_ang": 8.6, "atoms_from_its_middle_ang": ["Zn 1.88 0.04 -0.34", "Zn 0.04 -1.91 -0.31", "Zn 0.01 1.89 -0.34", "Zn -1.93 0.01 -0.31", "Zn 0.00 -0.03 1.30"], "nearest_slab_atoms_ang": ["Ta -0.11 -3.11 -2.77", "Ta -3.12 -0.01 -2.79", "Ta 3.15 0.00 -2.79", "Ta -0.12 3.14 -2.79", "N -1.58 1.53 -2.67", "N -1.71 -1.64 -2.64", "N 1.51 1.53 -2.78", "N 1.56 -1.64 -2.77", "Ta -0.09 -0.14 -2.78"]}}, "lone_adatom": {"binding_against_the_free_atom_eV": {"PBEsol": 0.69, "r²SCAN+rVV10": 0.81, "RPBE": 0.15}, "in_PBEsol": {"each_atom's_nearest_in_the_slab_ang": ["N 2.71, N 2.72, Ta 2.80, Ta 2.82"], "heights_over_the_clean_slab's_highest_atom_but_H_ang": [1.91], "largest_move_of_a_slab_atom_but_H_ang": 0.08, "bader_charge_e": -0.06, "atoms'_Hirshfeld_moments_muB": [0.0], "moment_of_the_cell_muB": 0.0, "work_function_eV": 3.51}}, "free_atom's_unpaired_electrons": {"PBEsol": 0.0, "r²SCAN+rVV10": 0.0, "RPBE": 0.0}, "bulk_metal_cohesive_energy_eV": {"PBEsol": 1.58, "r²SCAN+rVV10": 1.69, "RPBE": 0.74}, "clean_slab_in_PBEsol": {"work_function_eV": 3.39}, "other_runs": "Those of the lone adatom, the clean slab and the other references are in this pair's record of two atoms, and each smaller cluster's in its own.", "notes_on_the_results": {"doubts": ["With 5 Zn a learned potential gave a lower structure that came too near its periodic image, such as an endless chain, so a larger cell may hold a lower and longer shape.", "The clean slab is magnetic in r²SCAN+rVV10, which may be an artefact, and the energies there include whatever of that magnetism the metal quenches."]}, "run_times": ["relaxations with a learned potential, and not DFT, 5 runs (101 atoms): 1 to 32 s each on one shared H100.", "search for a cluster's structures on the learned potential PET-MAD-S v1.6.0 (101 atoms): 602 s on 8 vCPUs (AMD EPYC).", "search for a cluster's structures on the learned potential PET-OMat-S v1.0.0 (101 atoms): 542 s on 8 vCPUs (AMD EPYC).", "PBEsol points of a first look at a cluster, in the DFT code, 11 runs (101 atoms): 112 to 257 s each on 8 vCPUs (AMD EPYC, AMD EPYC 9755, Intel Xeon).", "PBEsol points of a first look at a cluster (first steps chosen on PET-OMat-S v1.0.0, corrected to them), in the DFT code, 6 runs (101 atoms): 126 to 282 s each on 8 vCPUs (AMD EPYC, AMD EPYC 9755, Intel Xeon).", "PBEsol points of a first look at a cluster (first steps chosen on PET-MAD-S v1.6.0, corrected to them), in the DFT code, 6 runs (101 atoms): 123 to 201 s each on 8 vCPUs (AMD EPYC).", "PBEsol points that relax a cluster, in the DFT code, 4 runs (101 atoms): 184 to 1,811 s each on 8 vCPUs (AMD EPYC, Intel Xeon).", "PBEsol points that relax a cluster (first steps chosen on PET-OMat-S v1.0.0, corrected to them), in the DFT code, 3 runs (101 atoms): 156 to 265 s each on 8 vCPUs (AMD EPYC, Intel Xeon).", "PBEsol points that relax a cluster (first steps chosen on PET-MAD-S v1.6.0, corrected to them), in the DFT code (101 atoms): 1,403 s on 8 vCPUs (Intel Xeon).", "PBEsol points that relax a cluster, with the search for lower states, in the DFT code, 2 runs (101 atoms): 588 to 713 s each on 32 vCPUs (AMD EPYC).", "r²SCAN+rVV10 points that relax a cluster, with the search for lower states, in the DFT code, 4 runs (101 atoms): 1,801 to 7,095 s each on 32 vCPUs (AMD EPYC, Intel Xeon).", "RPBE points that relax a cluster, with the search for lower states, in the DFT code, 2 runs (101 atoms): 1,386 to 2,832 s each on 32 vCPUs (AMD EPYC).", "PBEsol single points of a cluster lifted off its slab, with the search for lower states, in the DFT code, 2 runs (5 atoms): 14 to 49 s each on 8 vCPUs (AMD EPYC 9755, Intel Xeon)."]}